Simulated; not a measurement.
{"material": "P6₃/mmc Sm(0001) on P-31m SrSb₂O₆(11-20)", "family": "metals on semiconductors and insulators", "design": {"substrate": "SrSb2O6", "film": "Sm", "fit": 1}, "method": "One abrupt interface between two stoichiometric slabs in vacuum, at 0 K, with the film strained to the substrate. Indices are on the axes of each space group's standard setting. Each crystal was relaxed beforehand in r²SCAN+rVV10 in VASP. The learned potential PET-MAD ranked its faces and endings, and with D3 chose the arrangement, and but for magnetic metals and some other magnets set the film's thinning and inner displacements and each slab's far face, which DFT holds as they are. r²SCAN+rVV10 in our DFT code (PAW, 480 eV, dipole correction) relaxed up to 6 Å on each side of the interface, and the same atoms of each slab alone, for up to three pairs of endings. The values are those of the pair with the highest work of separation less the cost of its two cuts, which is the potential's less what the bare slabs gain in DFT. Band edges are those of the unstrained bulk crystals in HSE06, plus any spin–orbit shift from r²SCAN in VASP, lined up by the atoms' potentials in each slab's middle, and followed to the interface along any field there.", "check_against_measurements": {"summary": "The barriers were compared with published measurements on 249 pairs, whatever face was measured and with a pair's two barriers related by its measured gap, and were 0.45 eV off for electrons and 0.53 for holes (root mean square), with the largest misses on wide gaps. Their differences between two substrates under one metal beat predicting none, though for electrons only narrowly without the gaps of over 5 eV, but those between two metals on one substrate didn't: they were 0.44 eV off against 0.38, though 70% of those measured at 0.2 eV or more had the right sign. The works were compared with those of 62 pairs, mostly from liquid drops on ceramics or glass and then raised by 28% (the median by which the solid metals' calculated surface energies exceed their liquids' measured surface tensions), and were 0.76 J/m² too high on average, most of all on nitrides, SiC and diamond, and their differences were worse than predicting none (1.04 against 0.54 J/m²). The dipole is unchecked. Where two metals' barriers were calculated to differ by 0.65 eV or more, the measured difference was typically a third of that, so a ranking of metals is the calculation's, and may not hold in real contacts. The 25 electron barriers that were calculated at 0.6 eV or less, with 1.5 eV or more for holes, were 0.5 eV too low on average. About a fifth of the library was added after this comparison: most of its magnets, ordered alloys and semimetals, every crystal of over 24 atoms, and those with Pr, Nd or a noble gas. Eleven electron barriers with those metals, seven of them Cr's, were then 0.77 eV off, or 0.43 without Cr on BN, which was 2.2 eV too low. Three more were stopped unfinished.", "properties": {"electron barrier": {"bar": "missed, with an error in a change of substrate of 0.63 eV, against a bar of 0.40 and 1.31 for predicting no change", "least_change_taken_as_resolved": "0.65 eV"}, "hole barrier": {"bar": "missed, with an error in a change of substrate of 0.80 eV, against a bar of 0.40 and 1.71 for predicting no change", "least_change_taken_as_resolved": "0.8 eV"}}, "failed": {"a barrier's change between two metals on one substrate": "an error of 0.44 eV, against a bar of 0.40 and 0.38 for predicting no change", "work of separation": "an error in a change of 1.04 J/m², against a bar of 0.45 and 0.54 for predicting no change"}}, "known_limit": "Against measurements of liquid metals on crystals with a gap, this method's works of separation did worse than predicting no change. They are those of ideal, clean faces, and can be many times the measured ones, above all on diamond, SiC and nitrides. Where our DFT code holds a lanthanide's 4f shell in the core, it uses pslibrary's PAW files with an added f projector. That projector was set by agreement with VASP, so a repeat in VASP isn't wholly independent.", "warnings": ["The 4f electrons of Sm are held in the core, as for a trivalent atom, by pslibrary's PAW files with an added f projector that was set by agreement with VASP.", "Nothing tests how far the two crystals would react in time, or whether this interface could be grown. Other faces, endings or oxygen contents can give very different values."], "caution": "Some of these results are doubtful; see the notes after them.", "substrate": {"formula": "SrSb2O6", "space_group": "P-31m", "lattice_lengths_A": [5.286, 5.286, 5.347], "face": "(11-20)", "cells_in_the_ending": 1, "outer_planes_before_relaxing": "O₂, O at 0.3 Å, SrSb₂ at 1.0 Å, O at 1.6 Å", "on_the_relaxed_bare_face": "each element's outermost atom lies at a depth of 0.0 Å for O, 1.0 Å for Sr and 1.1 Å for Sb", "hse06_gap_eV": 4.86, "r2scan_rvv10_gap_without_spin_orbit_coupling_eV": 3.7, "spin_orbit_coupling_included": true, "bare_ionisation_energy_eV": 8.85, "bare_electron_affinity_eV": 3.99}, "film": {"formula": "Sm", "space_group": "P6_3/mmc", "lattice_lengths_A": [3.631, 3.631, 11.685], "face": "(0001)", "cells_in_the_ending": 1, "outer_planes_before_relaxing": "Sm, Sm at 2.9 Å", "note": "The lattice lengths are the unstrained crystal's, and the bare levels the strained film's.", "bare_work_function_eV": 3.42}, "fit": "9 cells of Sm(0001) on 2 of SrSb₂O₆(11-20), with [2-1-10] along [1-101], in 97.9 Å² and 162 atoms; the film is strained by −1.8% and −2.9% in the plane and +1.6% along its normal", "values": {"electron_barrier_eV": 0.5, "hole_barrier_eV": 4.36, "work_of_separation_J_per_m2": 5.7, "shortest_distance_across_A": 2.15, "interface_dipole_eV": -1.07}, "standard_errors": {}, "definitions": {"electron_barrier_eV": "The substrate's conduction edge less the Fermi level.", "hole_barrier_eV": "The Fermi level less the substrate's valence edge.", "work_of_separation_J_per_m2": "The energy to part the interface into two relaxed slabs, with the film still strained.", "shortest_distance_across_A": "The shortest distance between an atom of the substrate and one of the film.", "interface_dipole_eV": "How far joining raises the film's levels against the substrate's, from where a common vacuum level puts them."}, "search": ["the learned potential PET-MAD, with D3's dispersion, relaxed 32 placings, and has a work of separation of 4.92 J/m² for this one", "SrSb₂O₆ ends, before relaxing and in one cell of its face, in O₂, O at 0.3 Å, SrSb₂ at 1.0 Å, O at 1.6 Å", "Sm ends, before relaxing and in one cell of its face, in Sm, Sm at 2.9 Å", "the potential has no spin, and was given Y in place of Sm"], "other_endings": [], "bonding": "shortest distance across 2.15 Å (Sm–O, the film's atom first); contacts within 1.17 times their covalent radii and 0.7 Å of both atoms' shortest: Sm–O 24.5 per nm² at 2.15–2.49 Å, Sm–Sb 1.0 per nm² at 2.97 Å", "structure": {"cell_A": [[5.347, 9.156, 0.0], [-5.347, 9.156, 0.0], [0.0, 0.0, 43.2]], "symbols": "O O O Sr Sb Sb O O O O O O Sr Sb Sb O O O O O O Sr Sb Sb O O O O O O Sr Sb Sb O O O O O O Sr Sb Sb O O O O O O Sr Sb Sb O O O O O O Sr Sb Sb O O O O O O Sr Sb Sb O O O O O O Sr Sb Sb O O O O O O Sr Sb Sb O O O O O O Sr Sb Sb O O O O O O Sr Sb Sb O O O O O O Sr Sb Sb O O O O O O Sr Sb Sb O O O Sm Sm Sm Sm Sm Sm Sm Sm Sm Sm Sm Sm Sm Sm Sm Sm Sm Sm Sm Sm Sm Sm Sm Sm Sm Sm Sm Sm Sm Sm Sm Sm Sm Sm Sm Sm", "substrate_atoms": 126, "positions_from_the_learned_potential_A": [[-3.76, 10.86, 7.16], [1.59, 7.45, 7.16], [1.15, 4.58, 7.74], [0.12, 9.15, 8.17], [2.3, 6.11, 8.22], [-3.04, 12.19, 8.22], [-1.77, 13.73, 8.49], [3.7, 7.31, 9.15], [-1.65, 11.0, 9.15], [1.46, 6.31, 9.98], [1.46, 2.85, 9.98], [1.57, 9.15, 10.19], [-0.13, 4.58, 10.75], [-2.67, 10.69, 10.85], [2.68, 7.62, 10.85], [3.81, 9.15, 11.45], [-1.56, 12.0, 11.85], [-1.56, 15.46, 11.85], [-3.78, 10.88, 12.5], [1.57, 7.43, 12.5], [1.57, 4.58, 12.85], [-0.0, 9.16, 13.5], [2.67, 6.1, 13.5], [-2.67, 12.21, 13.5], [-1.57, 13.73, 14.15], [3.78, 7.43, 14.49], [-1.57, 10.88, 14.49], [1.57, 6.3, 15.14], [1.57, 2.85, 15.14], [1.57, 9.16, 15.49], [-0.0, 4.58, 16.14], [-2.67, 10.68, 16.14], [2.67, 7.63, 16.14], [3.78, 9.16, 16.79], [-1.57, 12.01, 17.14], [-1.57, 15.46, 17.14], [-3.78, 10.88, 17.79], [1.57, 7.43, 17.79], [1.57, 4.58, 18.13], [0.0, 9.16, 18.78], [2.67, 6.1, 18.78], [-2.67, 12.21, 18.78], [-1.57, 13.73, 19.43], [3.82, 7.39, 19.86], [-1.61, 10.85, 19.83], [1.61, 6.27, 20.48], [1.55, 2.82, 20.45], [1.58, 9.18, 20.71], [0.01, 4.56, 21.31], [-2.72, 10.65, 21.46], [2.65, 7.67, 21.43], [3.74, 9.22, 22.1], [-1.62, 11.96, 22.54], [3.76, 6.54, 22.71], [-3.87, 10.89, 23.17], [1.42, 7.61, 23.04], [1.64, 4.72, 23.56], [0.18, 17.98, 23.65], [2.44, 6.45, 24.26], [-2.79, 12.23, 24.15], [-1.17, 14.54, 26.43], [-4.61, 8.45, 26.23], [0.61, 11.13, 26.13], [1.59, 10.86, 7.16], [-3.76, 7.45, 7.16], [1.15, 13.73, 7.74], [-5.23, 9.15, 8.17], [-3.04, 6.11, 8.22], [2.3, 12.19, 8.22], [-1.77, 4.58, 8.49], [-1.65, 7.31, 9.15], [3.7, 11.0, 9.15], [1.46, 15.46, 9.98], [1.46, 12.01, 9.98], [-3.78, 9.15, 10.19], [-0.13, 13.73, 10.75], [2.68, 10.69, 10.85], [-2.67, 7.62, 10.85], [-1.53, 9.15, 11.45], [-1.56, 2.85, 11.85], [-1.56, 6.3, 11.85], [1.57, 10.88, 12.5], [-3.78, 7.43, 12.5], [1.57, 13.73, 12.85], [0.0, 18.31, 13.5], [-2.67, 6.1, 13.5], [2.67, 12.21, 13.5], [-1.57, 4.58, 14.15], [-1.57, 7.43, 14.49], [3.78, 10.88, 14.49], [1.57, 15.46, 15.14], [1.57, 12.01, 15.14], [-3.78, 9.16, 15.49], [-0.0, 13.73, 16.14], [2.67, 10.68, 16.14], [-2.67, 7.63, 16.14], [-1.57, 9.16, 16.79], [-1.57, 2.85, 17.14], [-1.57, 6.3, 17.14], [1.57, 10.88, 17.79], [-3.78, 7.43, 17.79], [1.57, 13.73, 18.13], [0.0, 18.31, 18.78], [-2.67, 6.1, 18.78], [2.67, 12.21, 18.78], [-1.57, 4.58, 19.43], [-1.6, 7.49, 19.79], [3.78, 10.88, 19.8], [1.62, 15.38, 20.49], [1.53, 12.04, 20.42], [-3.87, 9.06, 21.02], [-0.04, 13.77, 21.49], [2.63, 10.72, 21.4], [-2.6, 7.52, 21.5], [-1.62, 9.16, 22.2], [-1.67, 3.0, 22.33], [-1.28, 6.35, 22.34], [1.56, 10.86, 23.04], [-3.57, 7.12, 23.2], [0.82, 13.35, 23.9], [-0.03, 9.35, 24.0], [-2.03, 6.07, 24.29], [2.6, 12.42, 24.0], [0.94, 5.3, 26.58], [-0.84, 8.58, 26.44], [-0.8, 2.12, 26.25], [-1.06, 14.48, 36.04], [2.5, 4.33, 33.21], [-1.08, 12.49, 30.43], [-2.74, 13.55, 27.52], [-4.63, 8.38, 36.04], [4.29, 7.38, 33.21], [0.74, 15.56, 30.24], [-0.88, 16.49, 27.27], [-2.84, 11.43, 36.04], [0.72, 1.28, 33.21], [-2.86, 9.39, 30.3], [-4.6, 10.36, 27.34], [0.72, 11.43, 36.04], [-1.06, 10.44, 33.21], [0.8, 9.42, 30.33], [-0.85, 10.43, 27.55], [-2.84, 5.33, 36.04], [0.72, 13.49, 33.21], [2.45, 12.5, 29.95], [0.55, 13.35, 26.02], [-1.06, 8.38, 36.04], [-2.84, 7.38, 33.21], [-1.08, 6.38, 30.22], [-2.72, 7.56, 26.93], [2.5, 8.38, 36.04], [0.72, 7.38, 33.21], [2.52, 6.41, 30.4], [0.72, 7.32, 27.31], [-1.06, 2.27, 36.04], [2.5, 10.44, 33.21], [4.25, 9.43, 30.23], [2.59, 10.51, 26.86], [0.72, 5.33, 36.04], [-1.06, 4.33, 33.21], [0.68, 3.32, 30.33], [-0.91, 4.25, 26.56]], "relaxed_positions_A": [[-3.76, 10.86, 7.16], [1.59, 7.45, 7.16], [1.15, 4.58, 7.74], [0.12, 9.15, 8.17], [2.3, 6.11, 8.22], [-3.04, 12.19, 8.22], [-1.77, 13.73, 8.49], [3.7, 7.31, 9.15], [-1.65, 11.0, 9.15], [1.46, 6.31, 9.98], [1.46, 2.85, 9.98], [1.57, 9.15, 10.19], [-0.13, 4.58, 10.75], [-2.67, 10.69, 10.85], [2.68, 7.62, 10.85], [3.81, 9.15, 11.45], [-1.56, 12.0, 11.85], [-1.56, 15.46, 11.85], [-3.78, 10.88, 12.5], [1.57, 7.43, 12.5], [1.57, 4.58, 12.85], [0.0, 9.16, 13.5], [2.67, 6.1, 13.5], [-2.67, 12.21, 13.5], [-1.57, 13.73, 14.15], [3.78, 7.43, 14.49], [-1.57, 10.88, 14.49], [1.57, 6.3, 15.14], [1.57, 2.85, 15.14], [1.57, 9.16, 15.49], [0.0, 4.58, 16.14], [-2.67, 10.68, 16.14], [2.67, 7.63, 16.14], [3.78, 9.16, 16.79], [-1.57, 12.01, 17.14], [-1.57, 15.46, 17.14], [-3.78, 10.88, 17.79], [1.57, 7.43, 17.79], [1.57, 4.58, 18.13], [0.0, 9.16, 18.78], [2.67, 6.1, 18.78], [-2.67, 12.21, 18.78], [-1.57, 13.73, 19.43], [3.77, 7.39, 19.82], [-1.54, 10.94, 19.8], [1.58, 6.24, 20.47], [1.57, 2.91, 20.44], [1.63, 9.09, 20.66], [-0.08, 4.63, 21.45], [-2.68, 10.74, 21.41], [2.66, 7.54, 21.51], [3.77, 9.11, 22.04], [-1.49, 12.02, 22.47], [3.91, 6.33, 22.45], [-3.69, 10.96, 23.1], [1.43, 7.68, 23.04], [1.5, 4.64, 23.38], [0.03, 18.55, 23.73], [4.32, 6.08, 24.51], [-2.64, 12.48, 24.06], [1.77, 15.22, 26.7], [-3.04, 8.61, 26.09], [1.36, 11.37, 26.7], [1.59, 10.86, 7.16], [-3.76, 7.45, 7.16], [1.15, 13.73, 7.74], [-5.23, 9.15, 8.17], [-3.04, 6.11, 8.22], [2.3, 12.19, 8.22], [-1.77, 4.58, 8.49], [-1.65, 7.31, 9.15], [3.7, 11.0, 9.15], [1.46, 15.46, 9.98], [1.46, 12.01, 9.98], [-3.78, 9.15, 10.19], [-0.13, 13.73, 10.75], [2.68, 10.69, 10.85], [-2.67, 7.62, 10.85], [-1.53, 9.15, 11.45], [-1.56, 2.85, 11.85], [-1.56, 6.3, 11.85], [1.57, 10.88, 12.5], [-3.78, 7.43, 12.5], [1.57, 13.73, 12.85], [0.0, 18.31, 13.5], [-2.67, 6.1, 13.5], [2.67, 12.21, 13.5], [-1.57, 4.58, 14.15], [-1.57, 7.43, 14.49], [3.78, 10.88, 14.49], [1.57, 15.46, 15.14], [1.57, 12.01, 15.14], [-3.78, 9.16, 15.49], [0.0, 13.73, 16.14], [2.67, 10.68, 16.14], [-2.67, 7.63, 16.14], [-1.57, 9.16, 16.79], [-1.57, 2.85, 17.14], [-1.57, 6.3, 17.14], [1.57, 10.88, 17.79], [-3.78, 7.43, 17.79], [1.57, 13.73, 18.13], [0.0, 18.31, 18.78], [-2.67, 6.1, 18.78], [2.67, 12.21, 18.78], [-1.57, 4.58, 19.43], [-1.57, 7.42, 19.79], [3.81, 10.89, 19.75], [1.59, 15.43, 20.45], [1.59, 12.0, 20.43], [-3.75, 9.21, 20.73], [0.02, 13.72, 21.36], [2.68, 10.6, 21.34], [-2.67, 7.63, 21.46], [-1.56, 9.22, 21.99], [-1.49, 2.66, 22.46], [-1.58, 6.44, 22.58], [1.54, 10.75, 22.95], [-3.91, 7.66, 22.96], [1.67, 13.33, 23.74], [-0.15, 9.41, 23.79], [-0.62, 4.42, 25.95], [2.77, 11.82, 24.16], [4.48, 5.9, 27.8], [0.1, 8.09, 25.94], [-0.11, 0.76, 26.41], [0.31, 14.4, 36.4], [3.88, 4.26, 33.56], [0.43, 12.29, 30.8], [0.63, 13.45, 27.4], [-3.25, 8.3, 36.4], [5.66, 7.31, 33.56], [2.14, 15.41, 30.59], [0.19, 16.88, 27.03], [-1.47, 11.35, 36.4], [2.1, 1.2, 33.56], [-1.61, 9.42, 30.35], [-3.38, 10.6, 26.93], [2.09, 11.35, 36.4], [0.31, 10.36, 33.56], [2.28, 9.38, 30.72], [0.66, 9.51, 27.57], [-1.47, 5.25, 36.4], [2.1, 13.41, 33.56], [3.76, 12.42, 30.75], [2.28, 15.32, 24.35], [0.31, 8.3, 36.4], [-1.47, 7.31, 33.56], [0.27, 6.72, 30.8], [-1.7, 7.2, 27.25], [3.88, 8.3, 36.4], [2.1, 7.31, 33.56], [3.74, 6.19, 29.84], [1.31, 6.45, 24.79], [0.31, 2.2, 36.4], [3.88, 10.36, 33.56], [5.67, 9.55, 30.5], [3.59, 11.08, 27.31], [2.09, 5.25, 36.4], [0.31, 4.26, 33.56], [2.3, 3.19, 30.72], [0.38, 4.52, 28.74]], "largest_force_eV_per_A": 0.077}, "notes_on_the_results": {"warnings": ["The joined cell has rearranged, moving an atom of O in SrSb₂O₆ by 6.9 Å and an atom of Sm in Sm by 3.8 Å, and another search could end elsewhere.", "The crystals have begun to react or mix, and the values include that. These atoms have lost at least half of their shortest bonds to their own crystal, and are bonded to the other: 11 O of SrSb₂O₆ (from Sb to Sm), 2 Sb of SrSb₂O₆ (from O to Sm) and 2 Sm of Sm (from Sm to O).", "In the joined cell, through much of the slab of Sm, some distances between neighbours have changed by about 0.6 Å beyond any strain, so it may no longer have the structure that is named."]}, "run_times": ["structure search with the learned potential PET-MAD and D3 (162 atoms): 575 s on 16 vCPUs (AMD EPYC).", "r²SCAN+rVV10 potentials and edges of a bulk crystal in our DFT code (9 atoms): 5 s on 16 vCPUs (AMD EPYC).", "HSE06 band edges of a bulk crystal in our DFT code (9 atoms): 9 s on 16 vCPUs (AMD EPYC).", "r²SCAN+rVV10 relaxation of a slab in our DFT code, 4 runs (126 to 162 atoms): 106 to 1,958 s each on 16 vCPUs (Intel Xeon).", "r²SCAN+rVV10 single point of a slab in our DFT code, 2 runs (126 to 162 atoms): 205 to 517 s each on 16 vCPUs (Intel Xeon).", "r²SCAN+rVV10 relaxation of a slab in our DFT code (36 atoms): 182 s on 16 vCPUs (Intel Xeon).", "r²SCAN+rVV10 single point of a slab in our DFT code (36 atoms): 123 s on 16 vCPUs (Intel Xeon)."]}